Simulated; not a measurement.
{"series": "Defects on a site of O in rutile SnO2, at the charge -1", "what_changes": "the guest", "about": "These values are gathered from the members' own records, and the series may have further members that aren't given here. A pair of members is compared in the methods that have both. The methods disagree on it if two put it in opposite orders, each by more than any stated margin, and it's otherwise too close to tell if one is within that margin. Signs are counted likewise. A percentage is null where the mean size is within the margin. Agreement between methods doesn't show that they're right.", "quantities": [{"quantity": "the relaxation volume with the Fermi level tied to the valence band's edge, in Å³", "methods_and_checks": ["Plane-wave PAW DFT, from supercells' stresses, with each method on its own lattice. Against measurements, and as a share of their mean size, HSE06 missed the volumes of 12 dopants in Si, Ge, GaAs and diamond by 20% on average, the pressure shifts of 16 levels in Si, Ge, GaAs and InP by 19%, and the traceless dipoles of 6 defects in Si and diamond by 26%, with every clear sign right. Most of those levels' shifts are largely the band's own. No other host was checked, and so no oxide or nitride."], "members": [{"member": "C on a site of O", "HSE06": 8.1, "DD-r²SCAN": 7.9, "r²SCAN": 8.2}, {"member": "N on a site of O", "HSE06": 3.5, "DD-r²SCAN": 3.4, "r²SCAN": 3.6}], "agreement": {"margin": 0.7, "all methods": {"on_each_member's_sign": {"agree": 2, "disagree": 0}, "on_each_pair's_order": {"agree": 1, "disagree": 0}}, "DD-r²SCAN against HSE06": {"on_each_member's_sign": {"agree": 2, "disagree": 0}, "on_each_pair's_order": {"agree": 1, "disagree": 0}, "mean_difference": -0.15, "mean_absolute_difference_as_percent_of_the_mean_size": 2.6, "mean_absolute_difference_in_changes_between_members_as_percent_of_their_mean_size": 2.2}, "r²SCAN against HSE06": {"on_each_member's_sign": {"agree": 2, "disagree": 0}, "on_each_pair's_order": {"agree": 1, "disagree": 0}, "mean_difference": 0.1, "mean_absolute_difference_as_percent_of_the_mean_size": 1.7, "mean_absolute_difference_in_changes_between_members_as_percent_of_their_mean_size": 0.0}}}]}